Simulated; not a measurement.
{"series": "Substitution in water of CC[O:2][PH:1](=O)[O-], with 3 further water molecules", "what_changes": "the etchant", "about": "These values are gathered from the members' own records, and the series may have further members that aren't given here. A pair of members is compared in the methods that have both. The methods disagree on it if two put it in opposite orders, each by more than any stated margin, and it's otherwise too close to tell if one is within that margin. Signs are counted likewise. A percentage is null where the mean size is within the margin. Agreement between methods doesn't show that they're right.", "quantities": [{"quantity": "the free-energy barrier at 25 °C, in kJ/mol, as the largest rise from the separate reactants, their complex or an intermediate", "methods_and_checks": ["Each cluster is a free molecule, whose name gives the bond that breaks after a dash, or as atoms 1 and 2 of its SMILES, and one step's rate isn't a film's etch rate. The functionals' values are def2-TZVPD single points by PySCF 2.15.1, in SMD water unless another continuum is named, on B3LYP-D4's structures, which a learned potential proposed, and with B3LYP-D4's vibrations. Any CCSD(T) is Psi4 1.11's DLPNO, with MP2's correction to the basis limit and ωB97M-V's solvation. The separate reactants are the cluster alone, and the etchant with its waters, each at 1 mol/L but for water, which is pure. Every method's barrier is along the path whose top is the lowest found by ωB97M-V, though it may start from a minimum beside that path, and every method's highest free energy is on that same path, which needn't be the lowest by the other methods. These calculations missed their check against measurements. ωB97M-V's barriers are 13 kJ/mol (17%) off on average for molecules in water, and order 49 of 53 clearly different pairs rightly, but its differences are about as far off as the measured ones are large. Against films' etch rates it's 27 kJ/mol (30%) off for Si, Ge and their compounds, and 44 (54%) too low for metals' oxides. It orders only 24 of 35 clear pairs of films rightly, and wrongly makes nitride faster than silica in dilute HF, and Ge slower than Si in H₂O₂.", "Water's own path also runs in such a bath, so a barrier above water's doesn't mean that this etchant slows the step."], "members": [{"member": "OH⁻", "note": "Associative. Its record lists a doubt.", "ωB97M-V": 117.1, "PBE0-D3(BJ)": 121.4, "r²SCAN-D4": 113.6, "LC-ωPBE-D3(BJ)": 125.5, "CCSD(T)": 125.7, "ωB97M-V in C-PCM": 129.1}, {"member": "H₃O⁺ (hydrolysis)", "note": "Direct.", "ωB97M-V": 103.2, "PBE0-D3(BJ)": 113.1, "r²SCAN-D4": 108.0, "LC-ωPBE-D3(BJ)": 113.6, "CCSD(T)": 108.3, "ωB97M-V in C-PCM": 100.2}], "agreement": {"margin": 4.0, "all methods": {"on_each_member's_sign": {"agree": 2, "disagree": 0}, "on_each_pair's_order": {"agree": 1, "disagree": 0}}, "PBE0-D3(BJ) against ωB97M-V": {"on_each_member's_sign": {"agree": 2, "disagree": 0}, "on_each_pair's_order": {"agree": 1, "disagree": 0}, "mean_difference": 7.1, "mean_absolute_difference_as_percent_of_the_mean_size": 6.4, "mean_absolute_difference_in_changes_between_members_as_percent_of_their_mean_size": 40.3}, "r²SCAN-D4 against ωB97M-V": {"on_each_member's_sign": {"agree": 2, "disagree": 0}, "on_each_pair's_order": {"agree": 1, "disagree": 0}, "mean_difference": 0.65, "mean_absolute_difference_as_percent_of_the_mean_size": 3.8, "mean_absolute_difference_in_changes_between_members_as_percent_of_their_mean_size": 59.7}, "LC-ωPBE-D3(BJ) against ωB97M-V": {"on_each_member's_sign": {"agree": 2, "disagree": 0}, "on_each_pair's_order": {"agree": 1, "disagree": 0}, "mean_difference": 9.4, "mean_absolute_difference_as_percent_of_the_mean_size": 8.5, "mean_absolute_difference_in_changes_between_members_as_percent_of_their_mean_size": 14.4}, "CCSD(T) against ωB97M-V": {"on_each_member's_sign": {"agree": 2, "disagree": 0}, "on_each_pair's_order": {"agree": 1, "disagree": 0}, "mean_difference": 6.85, "mean_absolute_difference_as_percent_of_the_mean_size": 6.2, "mean_absolute_difference_in_changes_between_members_as_percent_of_their_mean_size": 25.2}, "ωB97M-V in C-PCM against ωB97M-V": {"on_each_member's_sign": {"agree": 2, "disagree": 0}, "on_each_pair's_order": {"agree": 1, "disagree": 0}, "mean_difference": 4.5, "mean_absolute_difference_as_percent_of_the_mean_size": 6.8, "mean_absolute_difference_in_changes_between_members_as_percent_of_their_mean_size": 107.9}}}, {"quantity": "the path's highest free energy above the separate reactants at 25 °C, in kJ/mol", "methods_and_checks": ["Each cluster is a free molecule, whose name gives the bond that breaks after a dash, or as atoms 1 and 2 of its SMILES, and one step's rate isn't a film's etch rate. The functionals' values are def2-TZVPD single points by PySCF 2.15.1, in SMD water unless another continuum is named, on B3LYP-D4's structures, which a learned potential proposed, and with B3LYP-D4's vibrations. Any CCSD(T) is Psi4 1.11's DLPNO, with MP2's correction to the basis limit and ωB97M-V's solvation. The separate reactants are the cluster alone, and the etchant with its waters, each at 1 mol/L but for water, which is pure. Every method's barrier is along the path whose top is the lowest found by ωB97M-V, though it may start from a minimum beside that path, and every method's highest free energy is on that same path, which needn't be the lowest by the other methods. These calculations missed their check against measurements. ωB97M-V's barriers are 13 kJ/mol (17%) off on average for molecules in water, and order 49 of 53 clearly different pairs rightly, but its differences are about as far off as the measured ones are large. Against films' etch rates it's 27 kJ/mol (30%) off for Si, Ge and their compounds, and 44 (54%) too low for metals' oxides. It orders only 24 of 35 clear pairs of films rightly, and wrongly makes nitride faster than silica in dilute HF, and Ge slower than Si in H₂O₂.", "Water's own path also runs in such a bath, so a barrier above water's doesn't mean that this etchant slows the step."], "members": [{"member": "OH⁻", "ωB97M-V": 117.1, "PBE0-D3(BJ)": 121.4, "r²SCAN-D4": 113.6, "LC-ωPBE-D3(BJ)": 125.5, "CCSD(T)": 125.7, "ωB97M-V in C-PCM": 129.1}, {"member": "H₃O⁺ (hydrolysis)", "ωB97M-V": 103.2, "PBE0-D3(BJ)": 105.2, "r²SCAN-D4": 98.5, "LC-ωPBE-D3(BJ)": 113.6, "CCSD(T)": 108.3, "ωB97M-V in C-PCM": 85.6}], "agreement": {"margin": 4.0, "all methods": {"on_each_member's_sign": {"agree": 2, "disagree": 0}, "on_each_pair's_order": {"agree": 1, "disagree": 0}}, "PBE0-D3(BJ) against ωB97M-V": {"on_each_member's_sign": {"agree": 2, "disagree": 0}, "on_each_pair's_order": {"agree": 1, "disagree": 0}, "mean_difference": 3.15, "mean_absolute_difference_as_percent_of_the_mean_size": 2.9, "mean_absolute_difference_in_changes_between_members_as_percent_of_their_mean_size": 16.5}, "r²SCAN-D4 against ωB97M-V": {"on_each_member's_sign": {"agree": 2, "disagree": 0}, "on_each_pair's_order": {"agree": 1, "disagree": 0}, "mean_difference": -4.1, "mean_absolute_difference_as_percent_of_the_mean_size": 3.7, "mean_absolute_difference_in_changes_between_members_as_percent_of_their_mean_size": 8.6}, "LC-ωPBE-D3(BJ) against ωB97M-V": {"on_each_member's_sign": {"agree": 2, "disagree": 0}, "on_each_pair's_order": {"agree": 1, "disagree": 0}, "mean_difference": 9.4, "mean_absolute_difference_as_percent_of_the_mean_size": 8.5, "mean_absolute_difference_in_changes_between_members_as_percent_of_their_mean_size": 14.4}, "CCSD(T) against ωB97M-V": {"on_each_member's_sign": {"agree": 2, "disagree": 0}, "on_each_pair's_order": {"agree": 1, "disagree": 0}, "mean_difference": 6.85, "mean_absolute_difference_as_percent_of_the_mean_size": 6.2, "mean_absolute_difference_in_changes_between_members_as_percent_of_their_mean_size": 25.2}, "ωB97M-V in C-PCM against ωB97M-V": {"on_each_member's_sign": {"agree": 2, "disagree": 0}, "on_each_pair's_order": {"agree": 1, "disagree": 0}, "mean_difference": -2.8, "mean_absolute_difference_as_percent_of_the_mean_size": 13.4, "mean_absolute_difference_in_changes_between_members_as_percent_of_their_mean_size": 212.9}}}]}